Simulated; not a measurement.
{"series": "Diffusion of Ti along grain boundaries of Co (hcp)", "what_changes": "the boundary", "about": "These values are gathered from the members' own records, and the series may have further members that aren't given here. A pair of members is compared in the methods that have both. The methods disagree on it if two put it in opposite orders, each by more than any stated margin, and it's otherwise too close to tell if one is within that margin. Signs are counted likewise. A percentage is null where the mean size is within the margin. Agreement between methods doesn't show that they're right.", "quantities": [{"quantity": "activation energy in the easiest direction, in eV", "methods_and_checks": ["Each activation energy counts from the lowest state in its own cell, so a boundary that binds the mover can have a higher one than the crystal and still carry more. H, B, C, N and O were made to travel only as interstitials. This sort missed its lab check, of activation energies in metals. Differences between guests in one metal were off by 0.41 eV, or 148% of their measured size. Differences between metals' self-diffusion were off by 0.50 eV, or 54% of their measured size. Most guests' measurements are of the triple product, which includes segregation, and were compared with the route's top over the guest in the perfect crystal. The median of three of our higher-energy boundaries stood for a polycrystal. Each was taken in its easiest direction, though a real polycrystal needs the harder ones too."], "members": [{"member": "(10-11)[1-210] symmetric tilt boundary"}, {"member": "Σ7 (21-30)[0001] symmetric tilt boundary"}]}, {"quantity": "segregation energy of the lowest state, in eV (negative where it's bound)", "methods_and_checks": ["Each activation energy counts from the lowest state in its own cell, so a boundary that binds the mover can have a higher one than the crystal and still carry more. H, B, C, N and O were made to travel only as interstitials. This sort missed its lab check, of activation energies in metals. Differences between guests in one metal were off by 0.41 eV, or 148% of their measured size. Differences between metals' self-diffusion were off by 0.50 eV, or 54% of their measured size. Most guests' measurements are of the triple product, which includes segregation, and were compared with the route's top over the guest in the perfect crystal. The median of three of our higher-energy boundaries stood for a polycrystal. Each was taken in its easiest direction, though a real polycrystal needs the harder ones too."], "members": [{"member": "(10-11)[1-210] symmetric tilt boundary"}, {"member": "Σ7 (21-30)[0001] symmetric tilt boundary"}]}, {"quantity": "activation energy in the easiest direction less the perfect crystal's, in eV", "methods_and_checks": ["Each activation energy counts from the lowest state in its own cell, so a boundary that binds the mover can have a higher one than the crystal and still carry more. H, B, C, N and O were made to travel only as interstitials. This sort missed its lab check, of activation energies in metals. Differences between guests in one metal were off by 0.41 eV, or 148% of their measured size. Differences between metals' self-diffusion were off by 0.50 eV, or 54% of their measured size. Most guests' measurements are of the triple product, which includes segregation, and were compared with the route's top over the guest in the perfect crystal. The median of three of our higher-energy boundaries stood for a polycrystal. Each was taken in its easiest direction, though a real polycrystal needs the harder ones too."], "members": [{"member": "(10-11)[1-210] symmetric tilt boundary"}, {"member": "Σ7 (21-30)[0001] symmetric tilt boundary"}]}, {"quantity": "activation energy of that mover's dilute flux in the easiest direction less the perfect crystal's, in eV (with the segregation energy counted)", "methods_and_checks": ["Each activation energy counts from the lowest state in its own cell, so a boundary that binds the mover can have a higher one than the crystal and still carry more. H, B, C, N and O were made to travel only as interstitials. This sort missed its lab check, of activation energies in metals. Differences between guests in one metal were off by 0.41 eV, or 148% of their measured size. Differences between metals' self-diffusion were off by 0.50 eV, or 54% of their measured size. Most guests' measurements are of the triple product, which includes segregation, and were compared with the route's top over the guest in the perfect crystal. The median of three of our higher-energy boundaries stood for a polycrystal. Each was taken in its easiest direction, though a real polycrystal needs the harder ones too."], "members": [{"member": "(10-11)[1-210] symmetric tilt boundary"}, {"member": "Σ7 (21-30)[0001] symmetric tilt boundary"}]}]}